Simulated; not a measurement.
{"formula": "Pd6AuSn", "space_group": "C2/m", "property": "orbital make-up of the electronic states", "method": {"name": "r²SCAN, with Löwdin's projections of the states", "program": "our DFT code", "known_error": "In our tests on 61 crystals, our DFT code and VASP agreed within 0.05 eV on a centre and 1 point on a share nine times in ten, but another choice of orbitals often changes a share by 10 to 60% of itself, and typically moves a centre by 0.1 eV, or by 0.3 for an early metal's d and 0.7 for a metal's p."}, "notes": ["Our DFT code projects the states on free atoms' orbitals, made orthogonal by Löwdin's method, and our own script averages over energy, so counts and shares are approximate.", "A shell's centre is the mean energy of the middle 80% of its filled states, over all its element's atoms, and its marks are the means around their 10% and 90% points. Its count includes its share of the bonds, so a formally empty shell has one too.", "Energies are from the Fermi level, and states are counted down to −12 eV, or −17 for Sn 5s and Sn 5p. A shell may have gaps between its marks, so its centre is a mean and needn't be a level. Weight in a distant band can pull a mark far out, and the centre too.", "Densities of states are of both spins, and are converged to about 5%, except beside narrow peaks and in dips. Those at the Fermi level are averaged over about 0.1 eV, so beside a steep edge they take in its tail.", "The rest of the states lies in shells that aren't named, such as most elements' outer s, or in no orbital, as between the atoms. Most metals' empty p shells aren't projected on, so their neighbours' counts and shares take in part of that weight.", "These states are calculated without spin–orbit coupling, which would split Au 5d and Sn 5p."], "caution": "The crystal's structure or ground state is in some doubt; see the notes after the results.", "values": {"filled_shells": {"Pd 4d": {"electrons_per_atom": 9.4, "centre_eV": -2.44, "lower_mark_eV": -4.7, "upper_mark_eV": -0.6}, "Au 5d": {"electrons_per_atom": 9.7, "centre_eV": -4.05, "lower_mark_eV": -5.3, "upper_mark_eV": -1.3}, "Sn 5s": {"electrons_per_atom": 1.3, "centre_eV": -8.23, "lower_mark_eV": -9.4, "upper_mark_eV": -2.6}, "Sn 5p": {"electrons_per_atom": 2.4, "centre_eV": -4.11, "lower_mark_eV": -5.7, "upper_mark_eV": -1.3}}, "states_at_the_fermi_level_per_eV_per_atom": 0.58, "mean_states_per_eV_per_atom_in_ranges_from_the_fermi_level": {"−1.5 to 0 eV": 1.58, "−0.3 to 0 eV": 1.03, "0 to 0.3 eV": 0.42, "0 to 1.5 eV": 0.32}, "shares_at_the_fermi_level_percent": {"Pd 4d": 72, "Sn 5p": 7, "Au 5d": 4, "Sn 5s": 3, "the rest": 14}, "states_at_the_fermi_level_per_eV_per_atom_of_its_element": {"Pd 4d": 0.56, "Au 5d": 0.21, "Sn 5s": 0.13, "Sn 5p": 0.31}}, "structure": {"cell": {"a": 8.742, "b": 4.05, "c": 8.013, "beta": 117.35}, "sites": [["Pd", "4i", 0.2472, 0, 0.8724], ["Pd", "4i", 0.2515, 0, 0.3756], ["Pd", "4i", 0.5007, 0, 0.2495], ["Au", "2a", 0, 0, 0], ["Sn", "2c", 0, 0, 0.5]], "relaxed_in": "r²SCAN", "starting_structure": "a guess, made by putting other elements into another crystal's structure, and relaxing or resizing it with learned potentials"}, "ground_state": {"method": "r²SCAN", "program": "our DFT code", "energy_above_hull_meV_per_atom": 0, "magnetic_order": "none"}, "notes_on_the_results": {"notes": ["Within 1.5 eV of the Fermi level the density of states, per eV and atom and averaged over about 0.1 eV, is highest (2.18) at the lower end of that range. Within 1.5 eV of the Fermi level it is lowest (0.27) at +1.15 eV.", "The remaining notes are on the crystal's structure and ground state.", "Learned potentials relaxed some other structures of this formula and put them higher, and DFT didn't calculate them, so one may still be lower."]}, "run_times": {"this_property": ["Our DFT code, r²SCAN single point with density of states (8 atoms, 10×10×10 k-mesh, 18×18×18 k-mesh for the density of states): 76 s on 16 vCPUs (AMD EPYC)."]}}